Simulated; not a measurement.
{"formula": "Ca2PCl", "space_group": "C2/c", "property": "band gap", "method": {"name": "HSE06, without phonons or spin–orbit coupling, but for the values that name the coupling", "program": "dft", "known_error": "In our tests on 150 semiconductors to which it gave 1 to 4 eV, HSE06 missed the measured gap by 0.3 eV on average, and was up to about 1 eV too narrow in ionic ones."}, "structure": {"cell": {"a": 8.192, "b": 16.291, "c": 7.194, "beta": 124.5}, "sites": [["Ca", "8f", 0.2132, 0.0631, 0.2221], ["Ca", "8f", 0.2351, 0.1882, 0.7216], ["P", "4e", 0, 0.193, 0.25], ["P", "4e", 0, 0.9323, 0.25], ["Cl", "4e", 0, 0.444, 0.25], ["Cl", "4e", 0, 0.6807, 0.25]], "relaxed_in": "r²SCAN+rVV10", "starting_structure": "a guess, made by putting other elements into another crystal's structure, and relaxing or resizing it with learned potentials"}, "values": {"band_gap_eV": 2.19, "gap_type": "direct", "valence_top_at": "Γ", "conduction_bottom_at": "Γ", "least_direct_gap_eV": 2.19, "band_gap_with_spin_orbit_eV": 2.19}, "ground_state": {"method": "r²SCAN+rVV10", "program": "dft", "energy_above_hull_meV_per_atom": 0, "band_gap_eV": 1.68, "magnetic_order": "none"}, "notes_on_the_results": {"notes": ["Spin–orbit coupling doesn't change the gap in r²SCAN on this structure, and so is taken not to change HSE06's."]}, "run_times": {"this_property": ["HSE06 single point with band energies (16 atoms, 36 k-points, bands at 6 k-points): 20 s on 16 vCPUs (AMD EPYC).", "r²SCAN single point (16 atoms, 36 k-points): 20 s on 4 vCPUs (Intel Xeon).", "r²SCAN single point (16 atoms, 120 k-points): 14 s on 16 vCPUs (Intel Xeon).", "r²SCAN single point with band energies (16 atoms, 36 k-points, bands at 44 k-points): 5 s on 16 vCPUs (AMD EPYC).", "r²SCAN single point with band energies (16 atoms, 36 k-points, bands at 10 k-points): 26 s on 4 vCPUs (Intel Xeon).", "r²SCAN+SOC single point with band energies (16 atoms, 36 k-points, with a search for the band edges over many further k-points): 25 s on 16 vCPUs (Intel Xeon).", "Together these used 20 vCPU-minutes.", "Of these, the runs added for a study of the band edges with spin–orbit coupling (methods run: r²SCAN, r²SCAN+SOC) used 15 vCPU-minutes.", "A calculation may also rest on runs that weren't added for it."]}}